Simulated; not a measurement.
{"material": "I4/mmm TiAl₃(112) on C2/c SnNb₂O₆(100)", "family": "metals on semiconductors and insulators", "design": {"substrate": "SnNb2O6", "film": "TiAl3", "fit": 1}, "method": "One abrupt interface between two stoichiometric slabs in vacuum, at 0 K, with the film strained to the substrate. Indices are on the axes of each space group's standard setting. Each crystal was relaxed beforehand in r²SCAN+rVV10 in VASP. The learned potential PET-MAD ranked its faces and endings, and with D3 chose the arrangement, and but for magnetic metals and some other magnets set the film's thinning and inner displacements and each slab's far face, which DFT holds as they are. r²SCAN+rVV10 in our DFT code (PAW, 480 eV, dipole correction) relaxed up to 6 Å on each side of the interface, and the same atoms of each slab alone, for up to three pairs of endings. The values are those of the pair with the highest work of separation less the cost of its two cuts, which is the potential's less what the bare slabs gain in DFT. Band edges are those of the unstrained bulk crystals in HSE06, plus any spin–orbit shift from r²SCAN in VASP, lined up by the atoms' potentials in each slab's middle, and followed to the interface along any field there.", "check_against_measurements": {"summary": "The barriers were compared with published measurements on 249 pairs, whatever face was measured and with a pair's two barriers related by its measured gap, and were 0.45 eV off for electrons and 0.53 for holes (root mean square), with the largest misses on wide gaps. Their differences between two substrates under one metal beat predicting none, though for electrons only narrowly without the gaps of over 5 eV, but those between two metals on one substrate didn't: they were 0.44 eV off against 0.38, though 70% of those measured at 0.2 eV or more had the right sign. The works were compared with those of 62 pairs, mostly from liquid drops on ceramics or glass and then raised by 28% (the median by which the solid metals' calculated surface energies exceed their liquids' measured surface tensions), and were 0.76 J/m² too high on average, most of all on nitrides, SiC and diamond, and their differences were worse than predicting none (1.04 against 0.54 J/m²). The dipole is unchecked. Where two metals' barriers were calculated to differ by 0.65 eV or more, the measured difference was typically a third of that, so a ranking of metals is the calculation's, and may not hold in real contacts. The 25 electron barriers that were calculated at 0.6 eV or less, with 1.5 eV or more for holes, were 0.5 eV too low on average. About a fifth of the library was added after this comparison: most of its magnets, ordered alloys and semimetals, every crystal of over 24 atoms, and those with Pr, Nd or a noble gas. Eleven electron barriers with those metals, seven of them Cr's, were then 0.77 eV off, or 0.43 without Cr on BN, which was 2.2 eV too low. Three more were stopped unfinished.", "properties": {"electron barrier": {"bar": "missed, with an error in a change of substrate of 0.63 eV, against a bar of 0.40 and 1.31 for predicting no change", "least_change_taken_as_resolved": "0.65 eV"}, "hole barrier": {"bar": "missed, with an error in a change of substrate of 0.80 eV, against a bar of 0.40 and 1.71 for predicting no change", "least_change_taken_as_resolved": "0.8 eV"}}, "failed": {"a barrier's change between two metals on one substrate": "an error of 0.44 eV, against a bar of 0.40 and 0.38 for predicting no change", "work of separation": "an error in a change of 1.04 J/m², against a bar of 0.45 and 0.54 for predicting no change"}}, "known_limit": "Against measurements of liquid metals on crystals with a gap, this method's works of separation did worse than predicting no change. They are those of ideal, clean faces, and can be many times the measured ones, above all on diamond, SiC and nitrides. Our DFT code often warns that a k-mesh, which is shifted off Γ, lacks the crystal's symmetry. For 107 bulk crystals with that warning, the HSE06 gaps were within 0.1 eV of VASP's. Its effect on the slabs is untested.", "warnings": ["Nothing tests how far the two crystals would react in time, or whether this interface could be grown. Other faces, endings or oxygen contents can give very different values."], "caution": "Some of these results are doubtful; see the notes after them.", "substrate": {"formula": "SnNb2O6", "space_group": "C2/c", "lattice_lengths_A": [17.081, 4.876, 5.55], "face": "(100)", "cells_in_the_ending": 1, "outer_planes_before_relaxing": "Sn, O₂ at 1.2 Å, O₂ at 2.4 Å, Nb₂ at 2.9 Å (the cut goes through a plane of Sn₂, and leaves it partly filled, with Sn)", "on_the_relaxed_bare_face": "each element's outermost atom lies at a depth of 0.0 Å for Sn, 0.8 Å for O and 2.4 Å for Nb", "hse06_gap_eV": 2.48, "r2scan_rvv10_gap_without_spin_orbit_coupling_eV": 1.91, "spin_orbit_coupling_included": true, "bare_ionisation_energy_eV": 5.57, "bare_electron_affinity_eV": 3.09}, "film": {"formula": "TiAl3", "space_group": "I4/mmm", "lattice_lengths_A": [3.816, 3.816, 8.548], "face": "(112)", "cells_in_the_ending": 1, "outer_planes_before_relaxing": "TiAl₃, TiAl₃ at 2.3 Å", "on_the_relaxed_bare_face": "each element's outermost atom lies at a depth of 0.0 Å for Al and 0.2 Å for Ti", "note": "The lattice lengths are the unstrained crystal's, and the bare levels the strained film's.", "bare_work_function_eV": 4.25}, "fit": "1 cell of TiAl₃(112) on 1 of SnNb₂O₆(100), with [11-1] along [010], in 27.1 Å² and 78 atoms; the film is strained by +2.9% and −3.5% in the plane and +0.5% along its normal", "values": {"electron_barrier_eV": 0.97, "hole_barrier_eV": 1.51, "work_of_separation_J_per_m2": 0.94, "shortest_distance_across_A": 2.68, "interface_dipole_eV": 0.2}, "standard_errors": {}, "definitions": {"electron_barrier_eV": "The substrate's conduction edge less the Fermi level.", "hole_barrier_eV": "The Fermi level less the substrate's valence edge.", "work_of_separation_J_per_m2": "The energy to part the interface into two relaxed slabs, with the film still strained.", "shortest_distance_across_A": "The shortest distance between an atom of the substrate and one of the film.", "interface_dipole_eV": "How far joining raises the film's levels against the substrate's, from where a common vacuum level puts them."}, "search": ["the learned potential PET-MAD, with D3's dispersion, relaxed 32 placings, and has a work of separation of 0.91 J/m² for this one", "SnNb₂O₆ ends, before relaxing and in one cell of its face, in Sn, O₂ at 1.2 Å, O₂ at 2.4 Å, Nb₂ at 2.9 Å (the cut goes through a plane of Sn₂, and leaves it partly filled, with Sn)", "TiAl₃ ends, before relaxing and in one cell of its face, in TiAl₃, TiAl₃ at 2.3 Å"], "other_endings": [], "bonding": "shortest distance across 2.68 Å (Ti–Sn, the film's atom first); contacts within 1.17 times their covalent radii and 0.7 Å of both atoms' shortest: Ti–Sn 3.7 per nm² at 2.68 Å", "structure": {"cell_A": [[4.876, 0.0, 0.0], [0.0, 5.55, 0.0], [0.0, 0.0, 51.84]], "symbols": "Sn O O O O Nb Nb O O O O Nb Nb O O O O Sn Sn O O O O Nb Nb O O O O Nb Nb O O O O Sn Sn O O O O Nb Nb O O O O Nb Nb O O O O Sn Ti Al Al Al Ti Al Al Al Ti Al Al Al Ti Al Al Al Ti Al Al Al Ti Al Al Al", "substrate_atoms": 54, "positions_from_the_learned_potential_A": [[1.0, 0.71, 6.56], [1.97, 4.57, 7.33], [2.61, 1.7, 7.46], [0.11, 2.81, 8.5], [4.8, 0.15, 8.41], [1.27, 4.15, 8.97], [3.53, 1.46, 9.01], [2.19, 0.39, 9.9], [2.71, 3.18, 9.87], [0.25, 4.39, 10.87], [4.6, 1.6, 10.93], [1.17, 0.62, 11.77], [3.71, 3.4, 11.77], [2.24, 2.05, 12.23], [2.64, 4.83, 12.23], [0.39, 0.19, 13.43], [4.49, 2.97, 13.43], [3.74, 1.09, 14.67], [1.14, 3.86, 14.67], [4.49, 4.76, 15.9], [0.39, 1.98, 15.9], [2.64, 2.9, 17.1], [2.24, 0.12, 17.1], [3.71, 4.33, 17.56], [1.17, 1.55, 17.56], [4.57, 0.59, 18.41], [0.31, 3.37, 18.41], [2.75, 4.51, 19.46], [2.13, 1.73, 19.46], [3.61, 0.77, 20.31], [1.27, 3.55, 20.31], [4.67, 2.2, 20.77], [0.2, 4.98, 20.77], [2.83, 0.34, 21.97], [2.05, 3.12, 21.97], [1.3, 1.24, 23.21], [3.58, 4.01, 23.21], [2.05, 4.91, 24.44], [2.83, 2.13, 24.44], [0.2, 3.05, 25.64], [4.67, 0.27, 25.64], [1.28, 4.47, 26.1], [3.61, 1.7, 26.08], [2.19, 0.7, 27.02], [2.72, 3.48, 26.95], [0.26, 4.71, 27.98], [4.6, 1.91, 28.0], [1.18, 0.97, 28.89], [3.79, 3.65, 28.84], [2.33, 2.3, 29.4], [2.54, 4.95, 29.47], [0.48, 0.48, 30.53], [4.73, 3.35, 30.39], [1.44, 4.33, 31.25], [4.73, 1.3, 45.17], [4.59, 4.07, 45.28], [2.23, 2.65, 45.21], [2.23, 5.5, 45.21], [1.26, 4.07, 42.93], [1.27, 1.29, 42.9], [3.7, 5.45, 42.93], [3.7, 2.69, 42.93], [2.68, 1.3, 40.64], [2.68, 4.07, 40.64], [0.25, 2.67, 40.64], [0.25, 5.47, 40.64], [4.07, 4.07, 38.34], [4.07, 1.3, 38.34], [1.64, 5.45, 38.35], [1.64, 2.69, 38.35], [0.63, 1.29, 36.04], [0.61, 4.07, 36.1], [3.07, 2.67, 36.05], [3.06, 5.47, 36.06], [2.02, 4.08, 33.87], [2.17, 1.31, 33.68], [4.5, 5.41, 33.78], [4.5, 2.73, 33.75]], "relaxed_positions_A": [[1.0, 0.71, 6.56], [1.97, 4.57, 7.33], [2.61, 1.7, 7.46], [0.11, 2.81, 8.5], [4.8, 0.15, 8.41], [1.27, 4.15, 8.97], [3.53, 1.46, 9.01], [2.19, 0.39, 9.9], [2.71, 3.18, 9.87], [0.25, 4.39, 10.87], [4.6, 1.6, 10.93], [1.17, 0.62, 11.77], [3.71, 3.4, 11.77], [2.24, 2.05, 12.23], [2.64, 4.83, 12.23], [0.39, 0.19, 13.43], [4.49, 2.97, 13.43], [3.74, 1.09, 14.67], [1.14, 3.86, 14.67], [4.49, 4.76, 15.9], [0.39, 1.98, 15.9], [2.64, 2.9, 17.1], [2.24, 0.12, 17.1], [3.71, 4.33, 17.56], [1.17, 1.55, 17.56], [4.57, 0.59, 18.41], [0.31, 3.37, 18.41], [2.75, 4.51, 19.46], [2.13, 1.73, 19.46], [3.61, 0.77, 20.31], [1.27, 3.55, 20.31], [4.67, 2.2, 20.77], [0.2, 4.98, 20.77], [2.83, 0.34, 21.97], [2.05, 3.12, 21.97], [1.3, 1.24, 23.21], [3.58, 4.01, 23.21], [2.05, 4.91, 24.44], [2.83, 2.13, 24.44], [0.2, 3.05, 25.64], [4.67, 0.27, 25.64], [1.28, 4.47, 26.11], [3.61, 1.69, 26.09], [2.19, 0.69, 27.01], [2.73, 3.49, 26.95], [0.26, 4.69, 27.97], [4.6, 1.9, 27.99], [1.17, 0.94, 28.88], [3.77, 3.63, 28.86], [2.33, 2.28, 29.37], [2.53, 4.94, 29.48], [0.44, 0.47, 30.5], [4.74, 3.34, 30.38], [1.41, 4.35, 31.31], [4.75, 1.34, 45.23], [4.61, 4.11, 45.34], [2.25, 2.69, 45.27], [2.25, 5.54, 45.27], [1.27, 4.11, 42.99], [1.29, 1.33, 42.96], [3.72, 5.49, 42.99], [3.72, 2.73, 42.99], [2.7, 1.33, 40.7], [2.7, 4.11, 40.7], [0.26, 2.71, 40.7], [0.26, 5.51, 40.7], [4.09, 4.11, 38.4], [4.09, 1.33, 38.4], [1.65, 5.49, 38.4], [1.65, 2.73, 38.41], [0.63, 1.34, 36.05], [0.6, 4.11, 36.14], [3.06, 2.72, 36.09], [3.06, 5.51, 36.1], [2.0, 4.12, 33.91], [2.15, 1.35, 33.67], [4.47, 5.45, 33.82], [4.47, 2.78, 33.8]], "largest_force_eV_per_A": 0.017}, "notes_on_the_results": {"warnings": ["SnNb₂O₆'s bare levels, and so the dipole, are those of its partly filled plane, and may be far from a real surface's. So may the line-up, where the crystals hardly bond."]}, "run_times": ["structure search with the learned potential PET-MAD and D3 (78 atoms): 295 s on 16 vCPUs (AMD EPYC).", "r²SCAN+rVV10 potentials and edges of a bulk crystal in our DFT code (18 atoms): 25 s on 16 vCPUs (Intel Xeon).", "HSE06 band edges of a bulk crystal in our DFT code (18 atoms): 12 s on 60 vCPUs (AMD EPYC).", "r²SCAN+rVV10 relaxation of a slab in our DFT code, 3 runs (24 to 78 atoms): 68 to 810 s each on 16 vCPUs (Intel Xeon).", "r²SCAN+rVV10 single point of a slab in our DFT code, 3 runs (24 to 78 atoms): 18 to 176 s each on 16 vCPUs (AMD EPYC, Intel Xeon)."]}